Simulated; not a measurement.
{"material": "P-3m1 HfTe₂(0001) on Pnma SrZnO₂(001)", "family": "metals on semiconductors and insulators", "design": {"substrate": "SrZnO2", "film": "HfTe2", "fit": 1}, "method": "One abrupt interface between two stoichiometric slabs in vacuum, at 0 K, with the film strained to the substrate. Indices are on the axes of each space group's standard setting. Each crystal was relaxed beforehand in r²SCAN+rVV10 in VASP. The learned potential PET-MAD ranked its faces and endings, and with D3 chose the arrangement, and but for magnetic metals and some other magnets set the film's thinning and inner displacements and each slab's far face, which DFT holds as they are. r²SCAN+rVV10 in our DFT code (PAW, 480 eV, dipole correction) relaxed up to 6 Å on each side of the interface, and the same atoms of each slab alone, for up to three pairs of endings. The values are those of the pair with the highest work of separation less the cost of its two cuts, which is the potential's less what the bare slabs gain in DFT. Band edges are those of the unstrained bulk crystals in HSE06, plus any spin–orbit shift from r²SCAN in VASP, lined up by the atoms' potentials in each slab's middle, and followed to the interface along any field there.", "check_against_measurements": {"summary": "The barriers were compared with published measurements on 249 pairs, whatever face was measured and with a pair's two barriers related by its measured gap, and were 0.45 eV off for electrons and 0.53 for holes (root mean square), with the largest misses on wide gaps. Their differences between two substrates under one metal beat predicting none, though for electrons only narrowly without the gaps of over 5 eV, but those between two metals on one substrate didn't: they were 0.44 eV off against 0.38, though 70% of those measured at 0.2 eV or more had the right sign. The works were compared with those of 62 pairs, mostly from liquid drops on ceramics or glass and then raised by 28% (the median by which the solid metals' calculated surface energies exceed their liquids' measured surface tensions), and were 0.76 J/m² too high on average, most of all on nitrides, SiC and diamond, and their differences were worse than predicting none (1.04 against 0.54 J/m²). The dipole is unchecked. Where two metals' barriers were calculated to differ by 0.65 eV or more, the measured difference was typically a third of that, so a ranking of metals is the calculation's, and may not hold in real contacts. The 25 electron barriers that were calculated at 0.6 eV or less, with 1.5 eV or more for holes, were 0.5 eV too low on average. About a fifth of the library was added after this comparison: most of its magnets, ordered alloys and semimetals, every crystal of over 24 atoms, and those with Pr, Nd or a noble gas. Eleven electron barriers with those metals, seven of them Cr's, were then 0.77 eV off, or 0.43 without Cr on BN, which was 2.2 eV too low. Three more were stopped unfinished.", "properties": {"electron barrier": {"bar": "missed, with an error in a change of substrate of 0.63 eV, against a bar of 0.40 and 1.31 for predicting no change", "least_change_taken_as_resolved": "0.65 eV"}, "hole barrier": {"bar": "missed, with an error in a change of substrate of 0.80 eV, against a bar of 0.40 and 1.71 for predicting no change", "least_change_taken_as_resolved": "0.8 eV"}}, "failed": {"a barrier's change between two metals on one substrate": "an error of 0.44 eV, against a bar of 0.40 and 0.38 for predicting no change", "work of separation": "an error in a change of 1.04 J/m², against a bar of 0.45 and 0.54 for predicting no change"}}, "known_limit": "Against measurements of liquid metals on crystals with a gap, this method's works of separation did worse than predicting no change. They are those of ideal, clean faces, and can be many times the measured ones, above all on diamond, SiC and nitrides.", "warnings": ["Nothing tests how far the two crystals would react in time, or whether this interface could be grown. Other faces, endings or oxygen contents can give very different values."], "caution": "Some of these results are doubtful; see the notes after them.", "substrate": {"formula": "SrZnO2", "space_group": "Pnma", "lattice_lengths_A": [5.791, 3.333, 11.318], "face": "(001)", "cells_in_the_ending": 1, "outer_planes_before_relaxing": "O, SrZn at 1.0 Å, O₂ at 2.4 Å", "on_the_relaxed_bare_face": "each element's outermost atom lies at a depth of 0.0 Å for O, 0.7 Å for Zn and 1.0 Å for Sr", "hse06_gap_eV": 3.86, "r2scan_rvv10_gap_without_spin_orbit_coupling_eV": 2.74, "spin_orbit_coupling_included": true, "bare_ionisation_energy_eV": 6.43, "bare_electron_affinity_eV": 2.58}, "film": {"formula": "HfTe2", "space_group": "P-3m1", "lattice_lengths_A": [3.964, 3.964, 6.768], "face": "(0001)", "cells_in_the_ending": 1, "outer_planes_before_relaxing": "Te, Hf at 1.7 Å", "on_the_relaxed_bare_face": "each element's outermost atom lies at a depth of 0.0 Å for Te and 1.8 Å for Hf", "note": "The lattice lengths are the unstrained crystal's, and the bare levels the strained film's.", "bare_work_function_eV": 4.78}, "fit": "3 cells of HfTe₂(0001) on 2 of SrZnO₂(001), with [01-10] along [010], in 38.6 Å² and 82 atoms; the film is strained by −2.6% and −2.9% in the plane and +2.2% along its normal", "values": {"electron_barrier_eV": 2.25, "hole_barrier_eV": 1.6, "work_of_separation_J_per_m2": 0.5, "shortest_distance_across_A": 2.99, "interface_dipole_eV": -0.06}, "standard_errors": {}, "definitions": {"electron_barrier_eV": "The substrate's conduction edge less the Fermi level.", "hole_barrier_eV": "The Fermi level less the substrate's valence edge.", "work_of_separation_J_per_m2": "The energy to part the interface into two relaxed slabs, with the film still strained.", "shortest_distance_across_A": "The shortest distance between an atom of the substrate and one of the film.", "interface_dipole_eV": "How far joining raises the film's levels against the substrate's, from where a common vacuum level puts them."}, "search": ["the learned potential PET-MAD, with D3's dispersion, relaxed 32 placings, and has a work of separation of 0.63 J/m² for this one", "SrZnO₂ ends, before relaxing and in one cell of its face, in O, SrZn at 1.0 Å, O₂ at 2.4 Å", "HfTe₂ ends, before relaxing and in one cell of its face, in Te, Hf at 1.7 Å"], "other_endings": [], "bonding": "shortest distance across 2.99 Å (Te–O, the film's atom first); contacts within 1.17 times their covalent radii and 0.7 Å of both atoms' shortest: Te–Sr 5.2 per nm² at 3.74–3.80 Å", "structure": {"cell_A": [[-6.666, 0.0, 0.0], [-3.333, -5.791, 0.0], [0.0, 0.0, 48.0]], "symbols": "O Zn Sr O O Sr Zn O O Zn Sr O O Sr Zn O O Zn Sr O O Sr Zn O O Zn Sr O O Sr Zn O O Zn Sr O O Sr Zn O O Zn Sr O O Sr Zn O O Zn Sr O O Sr Zn O O Zn Sr O O Sr Zn O Te Hf Te Te Hf Te Te Hf Te Te Hf Te Te Hf Te Te Hf Te", "substrate_atoms": 64, "positions_from_the_learned_potential_A": [[-4.17, -1.38, 6.92], [-5.83, -1.85, 7.62], [-4.17, -4.91, 7.87], [-5.83, -3.35, 8.92], [-5.83, -0.37, 9.24], [-4.17, -1.89, 10.36], [-5.83, -4.69, 10.48], [-4.16, -4.3, 11.46], [-5.83, -1.5, 12.35], [-4.17, -1.18, 13.36], [-5.83, -4.01, 13.38], [-4.17, -5.5, 14.63], [-4.17, -2.61, 14.8], [-5.83, -1.11, 16.06], [-4.17, -4.08, 16.07], [-5.83, -4.4, 17.09], [-4.17, -1.39, 18.0], [-5.83, -1.71, 19.02], [-4.17, -4.68, 19.04], [-5.83, -3.19, 20.29], [-5.83, -0.29, 20.46], [-4.17, -1.78, 21.72], [-5.83, -4.61, 21.73], [-4.17, -4.29, 22.75], [-5.83, -1.49, 23.63], [-4.17, -1.1, 24.62], [-5.83, -3.91, 24.73], [-4.16, -5.42, 25.86], [-4.17, -2.44, 26.16], [-5.83, -0.91, 27.28], [-4.17, -3.93, 27.44], [-5.84, -4.39, 28.11], [-0.83, -1.38, 6.92], [-2.5, -1.85, 7.62], [-7.5, -4.91, 7.87], [-2.5, -3.35, 8.92], [-2.5, -0.37, 9.24], [-7.5, -1.89, 10.36], [-9.16, -4.69, 10.48], [-7.5, -4.3, 11.46], [-2.5, -1.5, 12.35], [-0.83, -1.18, 13.36], [-2.5, -4.01, 13.38], [-7.5, -5.5, 14.63], [-7.5, -2.61, 14.8], [-2.5, -1.11, 16.06], [-7.5, -4.08, 16.07], [-9.17, -4.4, 17.09], [-0.83, -1.39, 18.0], [-2.5, -1.71, 19.02], [-7.5, -4.68, 19.04], [-2.5, -3.19, 20.29], [-2.5, -0.29, 20.46], [-7.5, -1.78, 21.72], [-9.17, -4.61, 21.73], [-7.5, -4.29, 22.75], [-2.5, -1.49, 23.63], [-0.83, -1.09, 24.62], [-2.5, -3.9, 24.73], [-7.51, -5.42, 25.86], [-7.5, -2.43, 26.15], [-2.5, -0.91, 27.28], [-7.51, -3.94, 27.4], [-9.16, -4.39, 28.14], [-2.99, -4.25, 41.08], [-5.22, -4.26, 39.28], [-4.11, -2.32, 37.48], [-3.01, -4.25, 34.17], [-5.23, -4.25, 32.37], [-4.12, -2.32, 30.52], [-6.32, -2.32, 41.08], [-1.88, -2.33, 39.28], [-0.77, -0.39, 37.48], [-6.33, -2.31, 34.17], [-1.89, -2.34, 32.37], [-0.78, -0.38, 30.55], [-2.99, -0.39, 41.08], [-5.22, -0.4, 39.28], [-7.44, -4.25, 37.48], [-3.0, -0.39, 34.17], [-5.21, -0.38, 32.37], [-7.45, -4.25, 30.63]], "relaxed_positions_A": [[-4.17, -1.38, 6.92], [-5.83, -1.85, 7.62], [-4.17, -4.91, 7.87], [-5.83, -3.35, 8.92], [-5.83, -0.37, 9.24], [-4.17, -1.89, 10.36], [-5.83, -4.69, 10.48], [-4.16, -4.3, 11.46], [-5.83, -1.5, 12.35], [-4.17, -1.18, 13.36], [-5.83, -4.01, 13.38], [-4.17, -5.5, 14.63], [-4.17, -2.61, 14.8], [-5.83, -1.11, 16.06], [-4.17, -4.08, 16.07], [-5.83, -4.4, 17.09], [-4.17, -1.39, 18.0], [-5.83, -1.71, 19.02], [-4.17, -4.68, 19.04], [-5.83, -3.19, 20.29], [-5.83, -0.29, 20.46], [-4.17, -1.78, 21.72], [-5.83, -4.61, 21.73], [-4.17, -4.29, 22.75], [-5.83, -1.51, 23.64], [-4.17, -1.11, 24.62], [-5.83, -3.91, 24.72], [-4.17, -5.43, 25.86], [-4.17, -2.45, 26.17], [-5.84, -0.92, 27.27], [-4.17, -3.96, 27.45], [-5.85, -4.43, 28.14], [-0.83, -1.38, 6.92], [-2.5, -1.85, 7.62], [-7.5, -4.91, 7.87], [-2.5, -3.35, 8.92], [-2.5, -0.37, 9.24], [-7.5, -1.89, 10.36], [-9.16, -4.69, 10.48], [-7.5, -4.3, 11.46], [-2.5, -1.5, 12.35], [-0.83, -1.18, 13.36], [-2.5, -4.01, 13.38], [-7.5, -5.5, 14.63], [-7.5, -2.61, 14.8], [-2.5, -1.11, 16.06], [-7.5, -4.08, 16.07], [-9.17, -4.4, 17.09], [-0.83, -1.39, 18.0], [-2.5, -1.71, 19.02], [-7.5, -4.68, 19.04], [-2.5, -3.19, 20.29], [-2.5, -0.29, 20.46], [-7.5, -1.78, 21.72], [-9.17, -4.61, 21.73], [-7.5, -4.29, 22.75], [-2.5, -1.5, 23.64], [-0.83, -1.1, 24.61], [-2.51, -3.91, 24.71], [-7.51, -5.43, 25.86], [-7.5, -2.44, 26.16], [-2.5, -0.93, 27.26], [-7.51, -3.96, 27.39], [-9.16, -4.41, 28.15], [-2.98, -4.25, 41.06], [-5.21, -4.26, 39.26], [-4.1, -2.32, 37.47], [-3.02, -4.23, 34.2], [-5.23, -4.23, 32.41], [-4.11, -2.31, 30.58], [-6.31, -2.32, 41.06], [-1.87, -2.33, 39.26], [-0.76, -0.39, 37.47], [-6.32, -2.29, 34.2], [-1.87, -2.32, 32.42], [-0.78, -0.37, 30.6], [-2.98, -0.39, 41.06], [-5.21, -0.4, 39.26], [-7.43, -4.25, 37.47], [-2.99, -0.38, 34.2], [-5.2, -0.36, 32.41], [-7.45, -4.23, 30.65]], "largest_force_eV_per_A": 0.045}, "notes_on_the_results": {"warnings": ["HfTe₂ has few states at its Fermi level, which its faces, strain or doping can therefore move, and it's calculated without spin–orbit coupling."]}, "run_times": ["structure search with the learned potential PET-MAD and D3 (82 atoms): 115 s on 16 vCPUs (Intel Xeon).", "r²SCAN+rVV10 potentials and edges of a bulk crystal in our DFT code (16 atoms): 10 s on 16 vCPUs (Intel Xeon).", "HSE06 band edges of a bulk crystal in our DFT code (16 atoms): 8 s on 16 vCPUs (AMD EPYC).", "r²SCAN+rVV10 relaxation of a slab in our DFT code, 3 runs (18 to 82 atoms): 30 to 429 s each on 16 vCPUs (AMD EPYC, Intel Xeon).", "r²SCAN+rVV10 single point of a slab in our DFT code (82 atoms): 633 s on 60 vCPUs (Intel Xeon).", "r²SCAN+rVV10 single point of a slab in our DFT code, 2 runs (18 to 64 atoms): 106 to 363 s each on 16 vCPUs (Intel Xeon)."]}